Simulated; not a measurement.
{"series": "The wires of Au (fcc) along [100]", "what_changes": "the diameter, and with it the cross-section's shape and any surplus element", "about": "These values are gathered from the members' own records, and the series may have further members that aren't given here. A pair of members is compared in the methods that have both. The methods disagree on it if two put it in opposite orders, each by more than any stated margin, and it's otherwise too close to tell if one is within that margin. Signs are counted likewise. A percentage is null where the mean size is within the margin. Agreement between methods doesn't show that they're right.", "quantities": [{"quantity": "the ballistic conductance per area along [100], in 1/(fΩ m²)", "methods_and_checks": [{"for": ["0.47 nm, of Au4", "0.57 nm, of Au6", "0.87 nm, of Au14", "1.07 nm, of Au21", "1.32 nm, of Au32"], "about": "Plane-wave DFT in VASP, for perfect, free-standing cuts through the crystal, relaxed in r²SCAN in their shortest repeat, and scaled to each other method's lattice. PBEsol+SOC has spin–orbit coupling. Sizes are nominal. The ballistic conductance counts the open channels at 300 K, and isn't a resistivity. It hasn't been checked against measurements."}, {"for": ["1.56 nm, of Au45"], "about": "Plane-wave DFT in VASP, for perfect, free-standing cuts through the crystal, relaxed in r²SCAN in their shortest repeat, and scaled to each other method's lattice. Sizes are nominal. The ballistic conductance counts the open channels at 300 K, and isn't a resistivity. It hasn't been checked against measurements."}], "members": [{"member": "0.47 nm, of Au4", "r²SCAN": 1.36, "PBEsol": 1.4, "RPBE": 1.32, "PBEsol+SOC": 1.39}, {"member": "0.57 nm, of Au6", "note": "An atom moved by 0.7 Å from the ideal cut, so this has partly rebuilt itself, and may no longer have the named faces or the crystal's packing. In r²SCAN, PBEsol and RPBE the chemical potential is over 0.05 eV from the self-consistent run's Fermi level, so that run's k-points or smearing may be too coarse, and the work function may be as far off.", "r²SCAN": 0.91, "PBEsol": 0.932, "RPBE": 0.879, "PBEsol+SOC": 0.933}, {"member": "0.87 nm, of Au14", "note": "An atom moved by 1.2 Å from the ideal cut, so this has partly rebuilt itself, and may no longer have the named faces or the crystal's packing.", "r²SCAN": 1.03, "PBEsol": 1.05, "RPBE": 0.995, "PBEsol+SOC": 1.03}, {"member": "1.07 nm, of Au21", "r²SCAN": 0.944, "PBEsol": 0.975, "RPBE": 0.896, "PBEsol+SOC": 0.775}, {"member": "1.32 nm, of Au32", "r²SCAN": 0.778, "PBEsol": 0.774, "RPBE": 0.753, "PBEsol+SOC": 0.754}, {"member": "1.56 nm, of Au45", "r²SCAN": 0.685, "PBEsol": 0.714, "RPBE": 0.694}], "agreement": {"margin": 0.03, "all methods": {"on_each_member's_sign": {"agree": 6, "disagree": 0}, "on_each_pair's_order": {"agree": 13, "disagree": 1, "too_close_to_tell": 1}}, "PBEsol against r²SCAN": {"on_each_member's_sign": {"agree": 6, "disagree": 0}, "on_each_pair's_order": {"agree": 15, "disagree": 0}, "mean_difference": 0.023, "mean_absolute_difference_as_percent_of_the_mean_size": 2.6, "mean_absolute_difference_in_changes_between_members_as_percent_of_their_mean_size": 6.2}, "RPBE against r²SCAN": {"on_each_member's_sign": {"agree": 6, "disagree": 0}, "on_each_pair's_order": {"agree": 14, "disagree": 0, "too_close_to_tell": 1}, "mean_difference": -0.0283, "mean_absolute_difference_as_percent_of_the_mean_size": 3.3, "mean_absolute_difference_in_changes_between_members_as_percent_of_their_mean_size": 8.0}, "PBEsol+SOC against r²SCAN": {"on_each_member's_sign": {"agree": 5, "disagree": 0}, "on_each_pair's_order": {"agree": 8, "disagree": 1, "too_close_to_tell": 1}, "mean_difference": -0.028, "mean_absolute_difference_as_percent_of_the_mean_size": 4.9, "mean_absolute_difference_in_changes_between_members_as_percent_of_their_mean_size": 34.7}}}, {"quantity": "the excess energy over the bulk and any surplus element, for the nominal surface, in J/m²", "methods_and_checks": [{"for": ["0.47 nm, of Au4", "0.57 nm, of Au6", "0.87 nm, of Au14", "1.07 nm, of Au21", "1.32 nm, of Au32"], "about": "Plane-wave DFT in VASP, for perfect, free-standing cuts through the crystal, relaxed in r²SCAN in their shortest repeat, and scaled to each other method's lattice. PBEsol+SOC has spin–orbit coupling. Sizes are nominal. The ballistic conductance counts the open channels at 300 K, and isn't a resistivity. It hasn't been checked against measurements."}, {"for": ["1.56 nm, of Au45"], "about": "Plane-wave DFT in VASP, for perfect, free-standing cuts through the crystal, relaxed in r²SCAN in their shortest repeat, and scaled to each other method's lattice. Sizes are nominal. The ballistic conductance counts the open channels at 300 K, and isn't a resistivity. It hasn't been checked against measurements."}], "members": [{"member": "0.47 nm, of Au4", "r²SCAN": 1.43, "PBEsol": 1.56, "RPBE": 0.93}, {"member": "0.57 nm, of Au6", "note": "An atom moved by 0.7 Å from the ideal cut, so this has partly rebuilt itself, and may no longer have the named faces or the crystal's packing. In r²SCAN, PBEsol and RPBE the chemical potential is over 0.05 eV from the self-consistent run's Fermi level, so that run's k-points or smearing may be too coarse, and the work function may be as far off.", "r²SCAN": 1.18, "PBEsol": 1.35, "RPBE": 0.74}, {"member": "0.87 nm, of Au14", "note": "An atom moved by 1.2 Å from the ideal cut, so this has partly rebuilt itself, and may no longer have the named faces or the crystal's packing.", "r²SCAN": 1.18, "PBEsol": 1.36, "RPBE": 0.74}, {"member": "1.07 nm, of Au21", "r²SCAN": 1.18, "PBEsol": 1.35, "RPBE": 0.74}, {"member": "1.32 nm, of Au32", "r²SCAN": 1.14, "PBEsol": 1.31, "RPBE": 0.71}, {"member": "1.56 nm, of Au45", "r²SCAN": 1.14, "PBEsol": 1.3, "RPBE": 0.71}], "agreement": {"margin": 0.03, "all methods": {"on_each_member's_sign": {"agree": 6, "disagree": 0}, "on_each_pair's_order": {"agree": 5, "disagree": 0, "too_close_to_tell": 10}}, "PBEsol against r²SCAN": {"on_each_member's_sign": {"agree": 6, "disagree": 0}, "on_each_pair's_order": {"agree": 11, "disagree": 0, "too_close_to_tell": 4}, "mean_difference": 0.163, "mean_absolute_difference_as_percent_of_the_mean_size": 13.5, "mean_absolute_difference_in_changes_between_members_as_percent_of_their_mean_size": 17.8}, "RPBE against r²SCAN": {"on_each_member's_sign": {"agree": 6, "disagree": 0}, "on_each_pair's_order": {"agree": 5, "disagree": 0, "too_close_to_tell": 10}, "mean_difference": -0.447, "mean_absolute_difference_as_percent_of_the_mean_size": 37.0, "mean_absolute_difference_in_changes_between_members_as_percent_of_their_mean_size": 24.2}}}]}